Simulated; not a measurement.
{"series": "Pairs of a vacancy of O with a defect on a site of O in wurtzite BeO, at the charge +1", "what_changes": "the partner", "about": "These values are gathered from the members' own records, and the series may have further members that aren't given here. A pair of members is compared in the methods that have both. The methods disagree on it if two put it in opposite orders, each by more than any stated margin, and it's otherwise too close to tell if one is within that margin. Signs are counted likewise. A percentage is null where the mean size is within the margin. Agreement between methods doesn't show that they're right.", "quantities": [{"quantity": "the relaxation volume with the Fermi level tied to the conduction band's edge, in Å³", "methods_and_checks": ["Plane-wave PAW DFT, from supercells' stresses, with each method on its own lattice. Against measurements, and as a share of their mean size, HSE06 missed the volumes of 12 dopants in Si, Ge, GaAs and diamond by 20% on average, the pressure shifts of 16 levels in Si, Ge, GaAs and InP by 19%, and the traceless dipoles of 6 defects in Si and diamond by 26%, with every clear sign right. Most of those levels' shifts are largely the band's own. No other host was checked, and so no oxide or nitride."], "members": [{"member": "F on a site of O", "HSE06": 8.2, "DD-r²SCAN": 8.3, "r²SCAN": 8.1}, {"member": "a vacancy of O", "HSE06": 7.6, "DD-r²SCAN": 8.0, "r²SCAN": 7.6}], "agreement": {"margin": 0.7, "all methods": {"on_each_member's_sign": {"agree": 2, "disagree": 0}, "on_each_pair's_order": {"agree": 0, "disagree": 0, "too_close_to_tell": 1}}, "DD-r²SCAN against HSE06": {"on_each_member's_sign": {"agree": 2, "disagree": 0}, "on_each_pair's_order": {"agree": 0, "disagree": 0, "too_close_to_tell": 1}, "mean_difference": 0.25, "mean_absolute_difference_as_percent_of_the_mean_size": 3.2, "mean_absolute_difference_in_changes_between_members_as_percent_of_their_mean_size": null}, "r²SCAN against HSE06": {"on_each_member's_sign": {"agree": 2, "disagree": 0}, "on_each_pair's_order": {"agree": 0, "disagree": 0, "too_close_to_tell": 1}, "mean_difference": -0.05, "mean_absolute_difference_as_percent_of_the_mean_size": 0.6, "mean_absolute_difference_in_changes_between_members_as_percent_of_their_mean_size": null}}}]}